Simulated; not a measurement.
{"property": "nucleation of a metal on a surface: a small cluster, flat against heaped", "metal": "Nb", "atoms": 6, "substrate": "Ru(0001)", "series": ["Nb clusters on Ru(0001), by the number of atoms", "Clusters of 6 atoms on Ru(0001), by the metal", "Clusters of 6 Nb atoms, by the substrate"], "slab": "The slab was cut from the bulk crystal, and its lowest 32 atoms are held. Its cell has 64 atoms.", "method": "Plane-wave PAW DFT, with a dipole correction, a 3×3 k-mesh and 0.15 eV of Gaussian smearing, from which the energies are extrapolated to none. r²SCAN+rVV10 (cutoff 450 eV) chose the structures. RPBE (420 eV) and PBEsol (420 eV) relaxed those again wherever they give a value, with no wider search. Each of these has its own lattice constant, with r²SCAN+rVV10's c/a. In the DFT code each final energy had a search for lower electronic states with collinear spins, which doesn't try every magnetic order. There is no spin–orbit, zero-point or thermal term, and no vibrations were calculated. The free atom is in each method's lowest state, which needn't be the real atom's.", "search": "The learned potentials PET-MAD-S v1.6.0 and PET-OMat-S v1.0.0 (with D3) relaxed 200 random, grown and altered starts, and any that split or came within 4.3 Å of its periodic image was dropped. r²SCAN+rVV10 at 450 eV on a 2×2 k-mesh shifted off Γ began to relax 16 of their low structures, and went on with 6, of which 3 had the full settings. A potential also chose some of the relaxations' steps, but every structure here ends on DFT's own forces (at most 0.06 eV/Å, or 0.08 in the other relaxed methods).", "definitions": "A cluster is heaped if an atom sits on top of others, or stands over 1.2 Å above one and clearly further from the slab, so an upright one counts. Any other is called flat, and can be tilted, puckered or even three-dimensional. Either may be a saddle. One under which a bond of the slab has parted counts apart, as reacted. Reactions, alloying and defects weren't searched for. But for their difference, the energies are of the lower of flat and heaped, and a positive binding is a gain.", "known_errors": "This method missed our own marks against measurements. In r²SCAN+rVV10, dimers' binding on metals had a median error of 47% (0.09 eV; always guessing the measured median gives 34%), too strong in 6 of 14, with the right sign in 10 of 11 changes over 0.1 eV. Lone atoms' binding, nearly all on metals, had a median error of 26% (0.53 eV; always guessing the measured median gives 15%), too strong in 21 of 26, with the right sign in 48 of 62 changes over 0.1 eV. Whether the flat cluster of six is the lower gave the observed wetting in 50 of 59 pairs, and wrongly said 'wets' in 9 and 'does not wet' in 0, while guessing that metals alone are wetted gets 50. No nitride, silica or passivated face was among these. A search of twice the effort from another seed, on 25 random pairs of this sort, ended over 0.1 eV lower for 8 of 129 structures and as much higher for 1 (by at most 1.2 eV, or 11% of that one's binding against free atoms). It found 6 forms that the first hadn't, and missed 3. With a denser mesh (and a metal one layer thicker) or a wider sheet, the binding per atom of 12 clusters of four against free atoms moved by at most 0.09 eV (2%). Heaped less flat moved by at most 0.11 eV (10% of its mean size), but for one case whose new search missed the lowest heap, by 2.0 eV.", "doubts": ["Some of these results are doubtful; see the notes after them."], "energies_eV": {"heaped less flat, for the whole cluster (positive if flat is lower)": {"r²SCAN+rVV10": 1.66, "RPBE": 1.31, "PBEsol": 1.45}, "binding per atom, against lone adatoms": {"r²SCAN+rVV10": -0.2, "RPBE": -0.17, "PBEsol": -0.14}, "binding of the last atom, against a lone adatom": {"r²SCAN+rVV10": -0.3, "RPBE": -0.28, "PBEsol": -0.21}, "energy per atom over the bulk metal": {"r²SCAN+rVV10": 0.09, "RPBE": 0.17, "PBEsol": 0.19}, "binding per atom, against free atoms": {"r²SCAN+rVV10": 6.67, "RPBE": 6.22, "PBEsol": 7.52}, "binding against two clusters, of 4 and 2 atoms": {"r²SCAN+rVV10": -0.33, "RPBE": -0.33, "PBEsol": -0.16}, "binding against two clusters, of 3 and 3 atoms": {"r²SCAN+rVV10": -0.58, "RPBE": -0.59, "PBEsol": -0.37}}, "agreement_on_the_sign": {"heaped less flat, for the whole cluster (positive if flat is lower)": "all 3 methods agree", "binding per atom, against lone adatoms": "all 3 methods agree"}, "structures_in_r²SCAN+rVV10": {"surface_cell_ang": [[10.79, 0.0], [5.39, 9.34]], "flat": {"shape": "planar", "raised_atoms": 0, "distances_between_neighbours_ang": [2.75, 2.8, 2.93, 2.97, 2.99, 3.16, 3.19, 3.22, 3.23], "each_atom's_nearest_in_the_slab_ang": ["Ru 2.32, Ru 2.48", "Ru 2.44, Ru 2.77, Ru 2.79", "Ru 2.35, Ru 2.46", "Ru 2.36, Ru 2.39, Ru 2.54", "Ru 2.33, Ru 2.43, Ru 2.56", "Ru 2.38, Ru 2.51, Ru 2.55"], "heights_over_the_clean_slab's_highest_atom_but_H_ang": [2.01, 2.27, 2.03, 1.95, 1.92, 1.98], "largest_move_of_a_slab_atom_but_H_ang": 0.23, "bader_charge_e": 3.61, "atoms'_Hirshfeld_moments_muB": [0.0, 0.0, 0.0, 0.0, 0.0, 0.0], "moment_of_the_cell_muB": 0.0, "work_function_eV": 3.18, "binding_within_the_cluster_lifted_off_and_frozen_eV": 12.87, "binding_of_that_frozen_cluster_to_the_slab_eV": 27.12, "distance_to_its_periodic_image_ang": 4.9, "atoms_from_its_middle_ang": ["Nb 1.80 2.24 -0.01", "Nb 0.16 -0.02 0.24", "Nb -1.43 2.22 0.00", "Nb 3.02 -0.71 -0.08", "Nb -0.87 -3.05 -0.11", "Nb -2.68 -0.68 -0.05"], "nearest_slab_atoms_ang": ["Ru 1.58 3.48 -1.96", "Ru 0.33 -3.66 -2.01", "Ru -1.12 3.48 -1.95", "Ru 1.53 -1.31 -1.81", "Ru -3.89 -1.29 -2.01", "Ru 4.34 -1.30 -1.98", "Ru -2.50 -3.60 -1.83", "Ru 0.22 1.09 -1.93", "Ru -2.52 1.08 -1.88", "Ru 2.99 1.09 -1.86", "Ru -1.10 -1.24 -1.91", "Ru -3.84 3.41 -2.03", "Ru 4.29 3.42 -2.00"]}, "heaped": {"shape": "three-dimensional", "raised_atoms": 1, "distances_between_neighbours_ang": [2.6, 2.6, 2.64, 2.64, 2.97, 2.97, 2.99, 2.99, 3.13, 3.13], "each_atom's_nearest_in_the_slab_ang": ["Ru 2.52, Ru 2.54, Ru 2.57", "Ru 2.51, Ru 2.52, Ru 2.57", "Ru 2.51, Ru 2.52, Ru 2.57", "Ru 2.52, Ru 2.54, Ru 2.57", "Ru 3.83", "Ru 2.35, Ru 2.35, Ru 2.64"], "heights_over_the_clean_slab's_highest_atom_but_H_ang": [2.07, 2.11, 2.11, 2.07, 3.64, 1.94], "largest_move_of_a_slab_atom_but_H_ang": 0.27, "bader_charge_e": 3.06, "atoms'_Hirshfeld_moments_muB": [0.0, 0.0, 0.0, 0.0, 0.0, 0.0], "moment_of_the_cell_muB": 0.0, "work_function_eV": 3.37, "binding_within_the_cluster_lifted_off_and_frozen_eV": 15.79, "binding_of_that_frozen_cluster_to_the_slab_eV": 22.54, "distance_to_its_periodic_image_ang": 5.3, "atoms_from_its_middle_ang": ["Nb -0.07 1.69 -0.25", "Nb -1.15 -2.39 -0.21", "Nb -2.64 0.20 -0.21", "Nb 1.43 -0.90 -0.25", "Nb -0.62 -0.36 1.32", "Nb 3.05 1.76 -0.38"], "nearest_slab_atoms_ang": ["Ru 2.74 3.22 -2.21", "Ru 4.16 0.76 -2.20", "Ru 0.05 -1.57 -2.26", "Ru -1.34 0.83 -2.26", "Ru -2.65 -1.53 -2.05", "Ru 2.81 -1.58 -2.28", "Ru 0.04 3.22 -2.28", "Ru 1.38 0.80 -2.18", "Ru -4.02 0.83 -2.30", "Ru -1.29 -3.89 -2.30", "Ru 5.44 3.14 -2.31"]}}, "lone_adatom": {"binding_against_the_free_atom_eV": {"r²SCAN+rVV10": 6.86, "RPBE": 6.39, "PBEsol": 7.65}, "in_r²SCAN+rVV10": {"each_atom's_nearest_in_the_slab_ang": ["Ru 2.39, Ru 2.39, Ru 2.39"], "heights_over_the_clean_slab's_highest_atom_but_H_ang": [1.8], "largest_move_of_a_slab_atom_but_H_ang": 0.13, "bader_charge_e": 0.88, "atoms'_Hirshfeld_moments_muB": [0.0], "moment_of_the_cell_muB": 0.0, "work_function_eV": 4.34}}, "free_atom's_unpaired_electrons": {"r²SCAN+rVV10": 5.0, "RPBE": 5.0, "PBEsol": 5.0}, "bulk_metal_cohesive_energy_eV": {"r²SCAN+rVV10": 6.76, "RPBE": 6.39, "PBEsol": 7.7}, "clean_slab_in_r²SCAN+rVV10": {"work_function_eV": 5.15}, "other_runs": "Those of the lone adatom, the clean slab and the other references are in this pair's record of two atoms, and each smaller cluster's in its own.", "notes_on_the_results": {"doubts": ["With 6 Nb a learned potential gave a lower structure that came too near its periodic image, such as an endless chain, so a larger cell may hold a lower and longer shape.", "The program questioned the state or energy of the free atom in PBEsol (fractionally_occupied_shell)."]}, "run_times": ["search for a cluster's structures on the learned potential PET-MAD-S v1.6.0 (70 atoms): 854 s on 8 vCPUs (AMD EPYC).", "search for a cluster's structures on the learned potential PET-OMat-S v1.0.0 (70 atoms): 233 s on 8 vCPUs (Intel Xeon).", "r²SCAN+rVV10 points of a first look at a cluster (first steps chosen on PET-MAD-S v1.6.0, corrected to them), in the DFT code, 8 runs (70 atoms): 103 to 252 s each on 8 vCPUs (AMD EPYC 9755, Intel Xeon).", "r²SCAN+rVV10 points of a first look at a cluster (first steps chosen on PET-OMat-S v1.0.0, corrected to them), in the DFT code, 8 runs (70 atoms): 63 to 199 s each on 8 vCPUs (AMD EPYC, AMD EPYC 9755, Intel Xeon).", "r²SCAN+rVV10 points that relax a cluster (first steps chosen on PET-MAD-S v1.6.0, corrected to them), in the DFT code (70 atoms): 230 s on 8 vCPUs (Intel Xeon).", "r²SCAN+rVV10 points that relax a cluster (first steps chosen on PET-OMat-S v1.0.0, corrected to them), in the DFT code, 4 runs (70 atoms): 93 to 352 s each on 8 vCPUs (AMD EPYC 9755, Intel Xeon).", "r²SCAN+rVV10 points that relax a cluster, with the search for lower states (first steps chosen on PET-OMat-S v1.0.0, corrected to them), in the DFT code, 3 runs (70 atoms): 811 to 4,987 s each on 16 vCPUs (AMD EPYC, AMD EPYC 9755).", "RPBE points that relax a cluster, with the search for lower states (first steps chosen on PET-OMat-S v1.0.0, corrected to them), in the DFT code, 2 runs (70 atoms): 336 to 391 s each on 16 vCPUs (AMD EPYC, Intel Xeon).", "PBEsol points that relax a cluster, with the search for lower states (first steps chosen on PET-OMat-S v1.0.0, corrected to them), in the DFT code, 2 runs (70 atoms): 273 to 454 s each on 16 vCPUs (AMD EPYC, Intel Xeon 6975P-C).", "r²SCAN+rVV10 single points of a cluster lifted off its slab, with the search for lower states, in the DFT code, 2 runs (6 atoms): 556 to 816 s each on 8 vCPUs (AMD EPYC, AMD EPYC 9755)."]}